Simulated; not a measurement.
{"series": "On the (111) face of a bixbyite oxide, a metal atom takes 3 Cl and then 2 PEt₃", "what_changes": "the compound", "about": "These values are gathered from the members' own records, and the series may have further members that aren't given here. A pair of members is compared in the methods that have both. The methods disagree on it if two put it in opposite orders, each by more than any stated margin, and it's otherwise too close to tell if one is within that margin. Signs are counted likewise. A percentage is null where the mean size is within the margin. Agreement between methods doesn't show that they're right.", "quantities": [{"quantity": "the energy of the whole removal from this site, in eV", "methods_and_checks": ["A model of a step in thermal atomic layer etching. Materials and reagents are varied systematically, so this pair needn't be a known or workable etch. Each value is the energy of its equation's right side less the left, so a large positive one is a very unfavourable step. What isn't in square brackets is a gas. Each gas is the one written molecule, though some would condense or form dimers, as those of Al and Ga do strongly. Plane-wave PAW DFT, with no zero-point terms. Learned potentials proposed the structures, r²SCAN+rVV10 converged them, and any other method is a single point on those. RPBE has no dispersion term, so can put a state that dispersion binds, as it does a large adsorbed molecule, far too high. This sort of step hasn't been checked against measurements on surfaces. With two or more ligands on the atom, one search alone can miss a far lower form. "], "members": [{"member": "In₂O₃", "note": "[surface] + 3 HCl + 2 PEt₃ → [vacancy, 3 H] + InCl₃(PEt₃)₂. Its own record lists a doubt.", "r²SCAN+rVV10": -4.09, "HSE06-D3(BJ)": -4.25, "rev-vdW-DF2": -3.72, "RPBE": -2.95, "ωB97M-V": -3.97}, {"member": "Y₂O₃", "note": "[surface] + 3 HCl + 2 PEt₃ → [vacancy, 3 H] + YCl₃(PEt₃)₂.", "r²SCAN+rVV10": -2.98, "HSE06-D3(BJ)": -3.08, "rev-vdW-DF2": -2.66, "RPBE": -2.42, "ωB97M-V": -2.81}], "agreement": {"margin": 0.03, "all methods but RPBE": {"on_each_member's_sign": {"agree": 2, "disagree": 0}, "on_each_pair's_order": {"agree": 1, "disagree": 0}}, "all methods": {"on_each_member's_sign": {"agree": 2, "disagree": 0}, "on_each_pair's_order": {"agree": 1, "disagree": 0}}, "HSE06-D3(BJ) against r²SCAN+rVV10": {"on_each_member's_sign": {"agree": 2, "disagree": 0}, "on_each_pair's_order": {"agree": 1, "disagree": 0}, "mean_difference": -0.13, "mean_absolute_difference_as_percent_of_the_mean_size": 3.7, "mean_absolute_difference_in_changes_between_members_as_percent_of_their_mean_size": 5.4}, "rev-vdW-DF2 against r²SCAN+rVV10": {"on_each_member's_sign": {"agree": 2, "disagree": 0}, "on_each_pair's_order": {"agree": 1, "disagree": 0}, "mean_difference": 0.345, "mean_absolute_difference_as_percent_of_the_mean_size": 9.8, "mean_absolute_difference_in_changes_between_members_as_percent_of_their_mean_size": 4.5}, "ωB97M-V against r²SCAN+rVV10": {"on_each_member's_sign": {"agree": 2, "disagree": 0}, "on_each_pair's_order": {"agree": 1, "disagree": 0}, "mean_difference": 0.145, "mean_absolute_difference_as_percent_of_the_mean_size": 4.1, "mean_absolute_difference_in_changes_between_members_as_percent_of_their_mean_size": 4.5}, "RPBE against r²SCAN+rVV10": {"on_each_member's_sign": {"agree": 2, "disagree": 0}, "on_each_pair's_order": {"agree": 1, "disagree": 0}, "mean_difference": 0.85, "mean_absolute_difference_as_percent_of_the_mean_size": 24.0, "mean_absolute_difference_in_changes_between_members_as_percent_of_their_mean_size": 52.3}}}, {"quantity": "the energy of the whole removal from the bulk crystal, in eV", "methods_and_checks": ["A model of a step in thermal atomic layer etching. Materials and reagents are varied systematically, so this pair needn't be a known or workable etch. Each value is the energy of its equation's right side less the left, so a large positive one is a very unfavourable step. What isn't in square brackets is a gas. Each gas is the one written molecule, though some would condense or form dimers, as those of Al and Ga do strongly. Plane-wave PAW DFT, with no zero-point terms. Learned potentials proposed the structures, r²SCAN+rVV10 converged them, and any other method is a single point on those. RPBE has no dispersion term, so can put a state that dispersion binds, as it does a large adsorbed molecule, far too high. This sort of step hasn't been checked against measurements on surfaces. With two or more ligands on the atom, one search alone can miss a far lower form. "], "members": [{"member": "In₂O₃", "note": "[In's share of the crystal] + 3 HCl + 2 PEt₃ → InCl₃(PEt₃)₂ + 1.5 H₂O. Its own record lists a doubt.", "r²SCAN+rVV10": -2.86, "HSE06-D3(BJ)": -3.1, "rev-vdW-DF2": -2.8, "RPBE": -2.64, "ωB97M-V": -2.79}, {"member": "Y₂O₃", "note": "[Y's share of the crystal] + 3 HCl + 2 PEt₃ → YCl₃(PEt₃)₂ + 1.5 H₂O.", "r²SCAN+rVV10": -1.57, "HSE06-D3(BJ)": -1.68, "rev-vdW-DF2": -1.41, "RPBE": -1.54, "ωB97M-V": -1.44}], "agreement": {"margin": 0.03, "all methods but RPBE": {"on_each_member's_sign": {"agree": 2, "disagree": 0}, "on_each_pair's_order": {"agree": 1, "disagree": 0}}, "all methods": {"on_each_member's_sign": {"agree": 2, "disagree": 0}, "on_each_pair's_order": {"agree": 1, "disagree": 0}}, "HSE06-D3(BJ) against r²SCAN+rVV10": {"on_each_member's_sign": {"agree": 2, "disagree": 0}, "on_each_pair's_order": {"agree": 1, "disagree": 0}, "mean_difference": -0.175, "mean_absolute_difference_as_percent_of_the_mean_size": 7.9, "mean_absolute_difference_in_changes_between_members_as_percent_of_their_mean_size": 10.1}, "rev-vdW-DF2 against r²SCAN+rVV10": {"on_each_member's_sign": {"agree": 2, "disagree": 0}, "on_each_pair's_order": {"agree": 1, "disagree": 0}, "mean_difference": 0.11, "mean_absolute_difference_as_percent_of_the_mean_size": 5.0, "mean_absolute_difference_in_changes_between_members_as_percent_of_their_mean_size": 7.8}, "ωB97M-V against r²SCAN+rVV10": {"on_each_member's_sign": {"agree": 2, "disagree": 0}, "on_each_pair's_order": {"agree": 1, "disagree": 0}, "mean_difference": 0.1, "mean_absolute_difference_as_percent_of_the_mean_size": 4.5, "mean_absolute_difference_in_changes_between_members_as_percent_of_their_mean_size": 4.7}, "RPBE against r²SCAN+rVV10": {"on_each_member's_sign": {"agree": 2, "disagree": 0}, "on_each_pair's_order": {"agree": 1, "disagree": 0}, "mean_difference": 0.125, "mean_absolute_difference_as_percent_of_the_mean_size": 5.6, "mean_absolute_difference_in_changes_between_members_as_percent_of_their_mean_size": 14.7}}}]}